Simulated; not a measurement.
{"material": "Pnma NdScO₃(100) on P2₁/c La₂Si₂O₇(011)", "family": "junctions of semiconductors and insulators", "design": {"substrate": "La2Si2O7", "film": "NdScO3", "fit": 1}, "method": "One abrupt interface between two stoichiometric slabs in vacuum, at 0 K, with the film strained to the substrate. Indices are on the axes of each space group's standard setting. Each crystal was relaxed beforehand in r²SCAN+rVV10 in VASP. The learned potential PET-MAD ranked its faces and endings, and with D3 chose the arrangement, and but for magnetic metals and some other magnets set the film's thinning and inner displacements and each slab's far face, which DFT holds as they are. r²SCAN+rVV10 in our DFT code (PAW, 480 eV, dipole correction) relaxed up to 6 Å on each side of the interface, and the same atoms of each slab alone, for up to three pairs of endings. The values are those of the pair with the highest work of separation less the cost of its two cuts, which is the potential's less what the bare slabs gain in DFT. Band edges are those of the unstrained bulk crystals in HSE06, plus any spin–orbit shift from r²SCAN in VASP, lined up by the atoms' potentials in each slab's middle, and followed to the interface along any field there.", "check_against_measurements": {"summary": "The valence offsets were compared with published measurements on 103 pairs, whatever face was measured, and the conduction offsets on 40, many of them derived from measured gaps. They were 0.91 and 0.93 eV off (root mean square). Half of the valence offsets were within 0.38 eV, but 19 missed by over 1 eV, and the worst by 3.9 eV. Sorted afterwards, those with a face that is said to be made neutral by a partly filled plane, or with a warning of a field, did no better than predicting no change, and those with a gap of over 6 eV were about 1.2 eV off. The work and the dipole are unchecked. About a fifth of the library was added after this comparison: most of its magnets, ordered alloys and semimetals, every crystal of over 24 atoms, and those with Pr, Nd or a noble gas.", "properties": {"valence offset": {"bar": "missed, with a mean error in a change of 0.92 eV, against a bar of 0.35 and 1.76 for predicting no change", "least_change_taken_as_resolved": "0.95 eV"}, "conduction offset": {"bar": "missed, with a mean error in a change of 0.70 eV, against a bar of 0.35 and 1.42 for predicting no change", "least_change_taken_as_resolved": "0.95 eV"}}}, "warnings": ["The 4f electrons of Nd are held in the core, as for a trivalent atom, by pslibrary's PAW files with an added f projector that was set by agreement with VASP.", "Only those faces of La₂Si₂O₇ that have small cells were tried, so it may have one of lower energy.", "In real NdScO₃, 4f levels can lie inside this gap, which may then be narrower by half an eV or more, and neither code has them.", "Nothing tests how far the two crystals would react in time, or whether this interface could be grown. Other faces, endings or oxygen contents can give very different values."], "caution": "Some of these results are doubtful; see the notes after them.", "substrate": {"formula": "La2Si2O7", "space_group": "P2_1/c", "lattice_lengths_A": [5.424, 8.746, 14.177], "face": "(011)", "cells_in_the_ending": 1, "outer_planes_before_relaxing": "La, La at 0.4 Å, O₂ at 0.9 Å, O₃ at 1.4 Å (the cut goes through a plane of La₂O, and leaves it partly filled, with La)", "on_the_relaxed_bare_face": "each element's outermost atom lies at a depth of 0.0 Å for La, 0.2 Å for O and 1.2 Å for Si", "hse06_gap_eV": 6.95, "r2scan_rvv10_gap_without_spin_orbit_coupling_eV": 5.57, "spin_orbit_coupling_included": true, "bare_ionisation_energy_eV": 5.21, "bare_electron_affinity_eV": -1.74}, "film": {"formula": "NdScO3", "space_group": "Pnma", "lattice_lengths_A": [5.796, 8.004, 5.571], "face": "(100)", "cells_in_the_ending": 1, "outer_planes_before_relaxing": "O₂, NdO at 0.9 Å, Sc₂O at 1.2 Å, Nd at 1.5 Å", "on_the_relaxed_bare_face": "each element's outermost atom lies at a depth of 0.0 Å for O, 0.6 Å for Nd and 0.9 Å for Sc", "note": "The lattice lengths are the unstrained crystal's, and the bare levels the strained film's.", "hse06_gap_eV": 6.12, "r2scan_rvv10_gap_without_spin_orbit_coupling_eV": 4.91, "spin_orbit_coupling_included": true, "bare_ionisation_energy_eV": 7.06, "bare_electron_affinity_eV": 0.94}, "fit": "2 cells of NdScO₃(100) on 1 of La₂Si₂O₇(011), with [001] along [100], in 85.6 Å² and 272 atoms; the film is strained by −1.3% and −2.7% in the plane and +1.8% along its normal", "values": {"valence_offset_eV": 0.44, "conduction_offset_eV": -0.38, "work_of_separation_J_per_m2": 1.19, "shortest_distance_across_A": 2.08, "interface_dipole_eV": 2.29, "alignment": "straddling (type I), with the lower conduction edge in NdScO₃ and the higher valence edge in NdScO₃"}, "standard_errors": {}, "definitions": {"valence_offset_eV": "The film's valence edge less the substrate's.", "conduction_offset_eV": "The film's conduction edge less the substrate's.", "work_of_separation_J_per_m2": "The energy to part the interface into two relaxed slabs, with the film still strained.", "shortest_distance_across_A": "The shortest distance between an atom of the substrate and one of the film.", "interface_dipole_eV": "How far joining raises the film's levels against the substrate's, from where a common vacuum level puts them."}, "search": ["the learned potential PET-MAD, with D3's dispersion, relaxed 32 placings, and has a work of separation of 1.25 J/m² for this one", "La₂Si₂O₇ ends, before relaxing and in one cell of its face, in La, La at 0.4 Å, O₂ at 0.9 Å, O₃ at 1.4 Å (the cut goes through a plane of La₂O, and leaves it partly filled, with La)", "NdScO₃ ends, before relaxing and in one cell of its face, in O₂, NdO at 0.9 Å, Sc₂O at 1.2 Å, Nd at 1.5 Å", "the potential has no spin, and was given La in place of Nd"], "other_endings": [], "bonding": "shortest distance across 2.08 Å (Sc–O, the film's atom first); contacts within 1.17 times their covalent radii and 0.7 Å of both atoms' shortest: Sc–O 1.2 per nm² at 2.08 Å, O–La 5.8 per nm² at 2.32–2.93 Å, Nd–O 3.5 per nm² at 2.44–2.78 Å", "structure": {"cell_A": [[5.424, 0.0, 0.0], [-0.094, 15.782, 0.0], [0.0, 0.0, 56.0]], "symbols": "La La O O O O O La O Si O O Si O Si Si O O O La O O O O La O O O Si Si O Si O O Si O La O O O O O La La La La O O O O O La O Si O O Si O Si Si O O O La O O O O La O O O Si Si O Si O O Si O La O O O O O La La La La O O O O O La O Si O O Si O Si Si O O O La O O O O La O O O Si Si O Si O O Si O La O O O O O La La O O Nd O Sc Sc O Nd O O O O Nd O Sc Sc O Nd O O O O Nd O Sc Sc O Nd O O O O Nd O Sc Sc O Nd O O O O Nd O Sc Sc O Nd O O O O Nd O Sc Sc O Nd O O O O Nd O Sc Sc O Nd O O O O Nd O Sc Sc O Nd O O O O Nd O Sc Sc O Nd O O O O Nd O Sc Sc O Nd O O O O Nd O Sc Sc O Nd O O O O Nd O Sc Sc O Nd O O O O Nd O Sc Sc O Nd O O O O Nd O Sc Sc O Nd O O", "substrate_atoms": 132, "positions_from_the_learned_potential_A": [[4.16, 8.81, 6.86], [4.36, 2.79, 7.07], [2.6, 10.46, 7.08], [-0.06, 10.71, 7.44], [1.25, 2.45, 7.3], [4.0, 0.8, 7.68], [0.51, 7.66, 7.52], [3.93, 12.67, 8.07], [2.92, 4.25, 8.27], [1.4, 10.67, 8.17], [3.04, 7.55, 8.39], [0.16, 4.46, 8.34], [1.49, 3.54, 8.47], [5.3, 14.54, 8.75], [1.48, 7.85, 8.81], [4.06, 15.57, 8.93], [1.75, 12.05, 8.9], [2.79, 14.56, 9.06], [1.4, 9.43, 9.24], [4.2, 5.78, 9.71], [1.45, 2.93, 10.01], [1.0, 6.94, 10.05], [4.53, 12.32, 10.16], [4.27, 0.71, 10.28], [1.28, 13.65, 10.65], [3.96, 10.02, 11.23], [2.75, 4.85, 11.4], [3.74, 7.36, 11.49], [1.52, 3.78, 11.4], [4.14, 11.61, 11.55], [0.16, 4.64, 11.68], [4.21, 0.27, 11.83], [-0.08, 15.01, 12.18], [2.79, 12.22, 12.21], [3.97, 8.76, 12.22], [2.75, 15.26, 12.25], [1.4, 6.82, 12.38], [-0.04, 11.92, 12.54], [1.87, 2.88, 12.69], [4.5, 1.54, 12.78], [5.34, 8.67, 13.12], [2.75, 8.84, 13.33], [4.08, 3.81, 13.52], [1.36, 0.88, 13.68], [4.07, 13.66, 13.95], [1.35, 10.73, 14.11], [2.68, 5.7, 14.3], [0.09, 5.87, 14.51], [0.93, 13.0, 14.84], [3.55, 11.66, 14.93], [0.04, 2.62, 15.08], [4.02, 7.72, 15.25], [2.58, 15.06, 15.37], [1.45, 5.78, 15.4], [2.63, 2.32, 15.41], [-0.01, 15.32, 15.45], [1.21, 14.27, 15.8], [5.3, 9.88, 15.9], [1.28, 2.92, 16.1], [3.94, 10.74, 16.2], [1.74, 7.15, 16.2], [2.71, 9.69, 16.31], [1.45, 4.51, 16.4], [4.11, 0.99, 16.89], [1.22, 13.83, 17.36], [0.89, 2.11, 17.43], [4.54, 7.59, 17.47], [4.11, 11.64, 17.55], [1.32, 8.71, 18.02], [3.98, 5.18, 18.5], [2.71, 0.0, 18.6], [3.69, 2.54, 18.7], [1.39, 14.73, 18.71], [4.15, 6.77, 18.81], [0.03, 15.59, 19.0], [4.12, 11.21, 19.11], [5.34, 10.16, 19.46], [2.79, 7.38, 19.49], [3.97, 3.91, 19.5], [2.75, 10.42, 19.53], [1.4, 1.97, 19.66], [5.38, 7.08, 19.82], [1.78, 13.81, 19.97], [4.4, 12.47, 20.06], [5.34, 3.82, 20.4], [2.75, 3.99, 20.61], [3.98, 14.75, 20.8], [1.26, 11.81, 20.96], [4.07, 8.82, 21.23], [1.35, 5.88, 21.39], [2.68, 0.85, 21.58], [0.09, 1.02, 21.79], [0.93, 8.15, 22.12], [3.55, 6.81, 22.21], [-0.05, 13.55, 22.36], [4.02, 2.88, 22.53], [2.58, 10.21, 22.65], [1.45, 0.95, 22.67], [2.42, 13.21, 22.95], [0.01, 10.45, 22.74], [1.23, 9.39, 23.1], [5.32, 5.08, 23.2], [1.05, 13.89, 23.52], [3.95, 5.93, 23.48], [1.75, 2.33, 23.42], [2.76, 4.82, 23.49], [1.32, 15.5, 23.73], [3.99, 11.78, 24.16], [1.21, 8.9, 24.65], [0.41, 13.35, 24.89], [4.64, 2.66, 24.8], [4.0, 6.88, 24.78], [1.35, 4.0, 25.21], [4.39, 0.4, 26.13], [2.37, 11.02, 25.68], [2.61, 14.32, 26.76], [1.18, 9.91, 25.93], [4.16, 2.08, 26.21], [5.25, 10.82, 25.96], [4.16, 6.29, 26.33], [0.2, 5.62, 26.37], [2.61, 2.34, 26.5], [3.85, 15.13, 27.36], [2.94, 5.24, 26.52], [1.13, 12.56, 27.04], [5.25, 2.49, 27.35], [1.31, 9.25, 27.39], [4.0, 7.42, 27.46], [5.1, 14.25, 27.76], [3.46, 0.39, 28.5], [1.61, 6.88, 27.75], [1.3, 0.53, 27.06], [4.48, 4.14, 49.13], [4.5, 0.43, 49.14], [5.25, 6.23, 48.54], [2.1, 2.28, 48.54], [2.74, 0.39, 48.16], [2.71, 4.17, 48.16], [2.86, 6.22, 48.23], [5.3, 2.28, 47.99], [0.97, 4.65, 47.02], [0.95, 7.8, 47.02], [3.62, 3.89, 46.41], [3.64, 0.67, 46.41], [2.46, 6.23, 45.63], [0.39, 2.28, 45.48], [5.34, 0.31, 45.26], [5.31, 4.24, 45.26], [4.77, 6.22, 45.08], [2.66, 2.28, 44.88], [1.55, 4.61, 44.09], [1.54, 7.84, 44.1], [4.27, 3.9, 43.42], [4.29, 0.66, 43.42], [5.35, 6.22, 42.65], [2.04, 2.28, 42.52], [2.6, 0.31, 42.28], [2.58, 4.25, 42.28], [3.11, 6.23, 42.04], [5.22, 2.28, 41.92], [0.88, 4.61, 41.15], [0.86, 7.84, 41.15], [3.59, 3.9, 40.47], [3.61, 0.66, 40.47], [2.48, 6.23, 39.7], [0.42, 2.28, 39.57], [5.31, 0.31, 39.33], [5.29, 4.25, 39.33], [4.72, 6.22, 39.09], [2.67, 2.28, 38.97], [1.55, 4.61, 38.2], [1.54, 7.84, 38.2], [4.27, 3.9, 37.52], [4.29, 0.66, 37.52], [5.35, 6.22, 36.75], [2.04, 2.28, 36.62], [2.6, 0.31, 36.38], [2.58, 4.25, 36.38], [3.11, 6.23, 36.14], [5.22, 2.28, 36.02], [0.88, 4.61, 35.25], [0.86, 7.84, 35.25], [3.59, 3.84, 34.58], [3.62, 0.68, 34.53], [2.47, 6.19, 33.84], [0.39, 2.28, 33.6], [5.3, 0.31, 33.32], [5.25, 4.23, 33.42], [4.74, 6.23, 33.28], [2.67, 2.26, 32.98], [1.51, 4.66, 32.28], [1.57, 7.82, 32.42], [4.19, 3.92, 31.59], [4.27, 0.76, 31.52], [5.2, 6.19, 30.86], [2.15, 2.37, 30.49], [2.57, 0.3, 30.39], [2.4, 4.37, 30.51], [3.01, 6.27, 30.09], [5.23, 2.41, 29.84], [0.74, 4.64, 29.43], [0.77, 7.89, 29.68], [4.43, 12.03, 49.13], [4.45, 8.32, 49.14], [5.2, 14.12, 48.54], [2.06, 10.17, 48.54], [2.69, 8.28, 48.16], [2.67, 12.06, 48.16], [2.81, 14.12, 48.23], [5.25, 10.17, 47.99], [0.92, 12.54, 47.02], [0.9, 15.69, 47.02], [3.57, 11.78, 46.41], [3.59, 8.57, 46.41], [2.41, 14.12, 45.63], [0.34, 10.17, 45.48], [5.29, 8.21, 45.26], [5.27, 12.13, 45.26], [4.72, 14.11, 45.08], [2.61, 10.17, 44.88], [1.51, 12.5, 44.09], [1.49, 15.74, 44.1], [4.22, 11.79, 43.42], [4.25, 8.56, 43.42], [5.31, 14.12, 42.65], [1.99, 10.17, 42.52], [2.55, 8.2, 42.28], [2.53, 12.14, 42.28], [3.07, 14.12, 42.04], [5.17, 10.17, 41.92], [0.83, 12.5, 41.15], [0.81, 15.73, 41.15], [3.54, 11.79, 40.47], [3.57, 8.55, 40.47], [2.44, 14.12, 39.7], [0.38, 10.17, 39.57], [5.26, 8.2, 39.33], [5.24, 12.14, 39.33], [4.68, 14.11, 39.09], [2.62, 10.17, 38.97], [1.51, 12.5, 38.2], [1.49, 15.74, 38.2], [4.22, 11.79, 37.52], [4.25, 8.56, 37.52], [5.31, 14.12, 36.75], [1.99, 10.17, 36.62], [2.55, 8.2, 36.38], [2.53, 12.14, 36.38], [3.07, 14.12, 36.14], [5.17, 10.17, 36.02], [0.83, 12.5, 35.25], [0.81, 15.73, 35.25], [3.57, 11.77, 34.57], [3.58, 8.61, 34.61], [2.45, 14.16, 33.77], [0.34, 10.18, 33.63], [5.24, 8.21, 33.44], [5.21, 12.15, 33.34], [4.71, 14.12, 33.06], [2.62, 10.19, 33.12], [1.55, 12.47, 32.33], [1.49, 15.74, 32.22], [4.26, 11.69, 31.49], [4.27, 8.59, 31.61], [5.24, 14.17, 30.52], [2.12, 10.11, 30.56], [2.49, 8.12, 30.73], [2.46, 12.16, 30.63], [2.97, 14.06, 30.25], [5.36, 10.0, 29.75], [0.81, 12.2, 29.37], [0.82, 0.31, 29.35]], "relaxed_positions_A": [[4.16, 8.81, 6.86], [4.36, 2.79, 7.07], [2.6, 10.46, 7.08], [-0.06, 10.71, 7.44], [1.25, 2.45, 7.3], [4.0, 0.8, 7.68], [0.51, 7.66, 7.52], [3.93, 12.67, 8.07], [2.92, 4.25, 8.27], [1.4, 10.67, 8.17], [3.04, 7.55, 8.39], [0.16, 4.46, 8.34], [1.49, 3.54, 8.47], [5.3, 14.54, 8.75], [1.48, 7.85, 8.81], [4.06, 15.57, 8.93], [1.75, 12.05, 8.9], [2.79, 14.56, 9.06], [1.4, 9.43, 9.24], [4.2, 5.78, 9.71], [1.45, 2.93, 10.01], [1.0, 6.94, 10.05], [4.53, 12.32, 10.16], [4.27, 0.71, 10.28], [1.28, 13.65, 10.65], [3.96, 10.02, 11.23], [2.75, 4.85, 11.4], [3.74, 7.36, 11.49], [1.52, 3.78, 11.4], [4.14, 11.61, 11.55], [0.16, 4.64, 11.68], [4.21, 0.27, 11.83], [-0.08, 15.01, 12.18], [2.79, 12.22, 12.21], [3.97, 8.76, 12.22], [2.75, 15.26, 12.25], [1.4, 6.82, 12.38], [-0.04, 11.92, 12.54], [1.87, 2.88, 12.69], [4.5, 1.54, 12.78], [5.34, 8.67, 13.12], [2.75, 8.84, 13.33], [4.08, 3.81, 13.52], [1.36, 0.88, 13.68], [4.07, 13.66, 13.95], [1.35, 10.73, 14.11], [2.68, 5.7, 14.3], [0.09, 5.87, 14.51], [0.93, 13.0, 14.84], [3.55, 11.66, 14.93], [0.04, 2.62, 15.08], [4.02, 7.72, 15.25], [2.58, 15.06, 15.37], [1.45, 5.78, 15.4], [2.63, 2.32, 15.41], [-0.01, 15.32, 15.45], [1.21, 14.27, 15.8], [5.3, 9.88, 15.9], [1.28, 2.92, 16.1], [3.94, 10.74, 16.2], [1.74, 7.15, 16.2], [2.71, 9.69, 16.31], [1.45, 4.51, 16.4], [4.11, 0.99, 16.89], [1.22, 13.83, 17.36], [0.89, 2.11, 17.43], [4.54, 7.59, 17.47], [4.11, 11.64, 17.55], [1.32, 8.71, 18.02], [3.98, 5.18, 18.5], [2.71, 0.0, 18.6], [3.69, 2.54, 18.7], [1.39, 14.73, 18.71], [4.15, 6.77, 18.81], [0.03, 15.59, 19.0], [4.12, 11.21, 19.11], [5.34, 10.16, 19.46], [2.79, 7.38, 19.49], [3.97, 3.91, 19.5], [2.75, 10.42, 19.53], [1.4, 1.97, 19.66], [5.38, 7.08, 19.82], [1.78, 13.81, 19.97], [4.4, 12.47, 20.06], [5.34, 3.82, 20.4], [2.75, 3.99, 20.61], [3.98, 14.75, 20.8], [1.26, 11.81, 20.96], [4.07, 8.82, 21.23], [1.35, 5.88, 21.39], [2.68, 0.85, 21.58], [0.09, 1.02, 21.79], [0.93, 8.15, 22.12], [3.55, 6.81, 22.21], [-0.05, 13.55, 22.36], [4.02, 2.88, 22.53], [2.58, 10.21, 22.65], [1.45, 0.96, 22.67], [2.41, 13.21, 22.96], [0.01, 10.45, 22.74], [1.23, 9.39, 23.11], [5.32, 5.08, 23.21], [1.04, 13.9, 23.52], [3.95, 5.93, 23.48], [1.75, 2.35, 23.41], [2.76, 4.82, 23.48], [1.32, 15.51, 23.74], [3.98, 11.77, 24.15], [1.22, 8.91, 24.67], [0.4, 13.35, 24.89], [4.64, 2.67, 24.83], [3.99, 6.89, 24.78], [1.34, 4.0, 25.2], [4.39, 0.39, 26.15], [2.37, 11.03, 25.73], [2.58, 14.32, 26.82], [1.18, 9.92, 25.96], [4.14, 2.08, 26.24], [5.24, 10.82, 25.95], [4.13, 6.31, 26.32], [0.17, 5.64, 26.38], [2.58, 2.32, 26.48], [3.83, 15.14, 27.39], [2.92, 5.24, 26.52], [1.07, 12.57, 27.04], [5.2, 2.48, 27.42], [1.26, 9.28, 27.43], [3.94, 7.46, 27.43], [5.07, 14.26, 27.84], [3.44, 0.43, 28.51], [1.58, 6.88, 27.75], [1.27, 0.53, 27.12], [4.51, 4.13, 49.07], [4.53, 0.42, 49.07], [5.28, 6.22, 48.47], [2.13, 2.27, 48.47], [2.76, 0.39, 48.1], [2.74, 4.16, 48.09], [2.89, 6.22, 48.16], [5.33, 2.28, 47.92], [1.0, 4.64, 46.95], [0.98, 7.8, 46.95], [3.64, 3.88, 46.34], [3.67, 0.67, 46.34], [2.48, 6.22, 45.57], [0.42, 2.27, 45.41], [5.36, 0.31, 45.2], [5.34, 4.24, 45.2], [4.8, 6.22, 45.02], [2.68, 2.27, 44.82], [1.58, 4.6, 44.03], [1.57, 7.84, 44.03], [4.3, 3.89, 43.35], [4.32, 0.66, 43.35], [5.38, 6.22, 42.58], [2.07, 2.27, 42.45], [2.63, 0.3, 42.21], [2.6, 4.25, 42.21], [3.14, 6.22, 41.98], [5.25, 2.28, 41.85], [0.91, 4.6, 41.08], [0.88, 7.84, 41.08], [3.62, 3.89, 40.4], [3.64, 0.66, 40.4], [2.51, 6.22, 39.63], [0.45, 2.28, 39.5], [5.34, 0.3, 39.26], [5.32, 4.25, 39.26], [4.75, 6.22, 39.03], [2.69, 2.27, 38.9], [1.58, 4.6, 38.13], [1.57, 7.84, 38.13], [4.3, 3.89, 37.45], [4.32, 0.66, 37.45], [5.38, 6.22, 36.68], [2.07, 2.27, 36.55], [2.63, 0.3, 36.31], [2.6, 4.25, 36.31], [3.14, 6.22, 36.08], [5.25, 2.28, 35.95], [0.91, 4.6, 35.18], [0.88, 7.84, 35.18], [3.62, 3.8, 34.52], [3.65, 0.7, 34.48], [2.48, 6.18, 33.83], [0.46, 2.28, 33.58], [5.32, 0.31, 33.29], [5.27, 4.21, 33.38], [4.71, 6.22, 33.23], [2.71, 2.26, 32.92], [1.54, 4.7, 32.26], [1.61, 7.78, 32.4], [4.22, 3.88, 31.55], [4.28, 0.83, 31.52], [5.22, 6.17, 30.89], [2.11, 2.36, 30.53], [2.6, 0.29, 30.41], [2.42, 4.38, 30.49], [3.09, 6.26, 30.08], [5.27, 2.41, 29.85], [0.75, 4.65, 29.46], [0.79, 7.85, 29.71], [4.46, 12.02, 49.07], [4.48, 8.31, 49.07], [5.23, 14.11, 48.47], [2.09, 10.16, 48.47], [2.72, 8.28, 48.1], [2.7, 12.05, 48.09], [2.84, 14.11, 48.16], [5.28, 10.17, 47.92], [0.95, 12.53, 46.95], [0.93, 15.69, 46.95], [3.6, 11.77, 46.34], [3.62, 8.56, 46.34], [2.44, 14.11, 45.57], [0.37, 10.17, 45.41], [5.32, 8.2, 45.2], [5.29, 12.13, 45.2], [4.75, 14.11, 45.02], [2.64, 10.16, 44.82], [1.54, 12.49, 44.03], [1.52, 15.73, 44.03], [4.25, 11.78, 43.35], [4.28, 8.55, 43.35], [5.34, 14.11, 42.58], [2.02, 10.16, 42.45], [2.58, 8.19, 42.21], [2.56, 12.14, 42.21], [3.1, 14.11, 41.98], [5.2, 10.17, 41.85], [0.86, 12.49, 41.08], [0.84, 15.73, 41.08], [3.57, 11.78, 40.4], [3.6, 8.55, 40.4], [2.47, 14.11, 39.63], [0.41, 10.17, 39.5], [5.29, 8.19, 39.26], [5.27, 12.14, 39.26], [4.71, 14.11, 39.03], [2.65, 10.16, 38.9], [1.54, 12.49, 38.13], [1.52, 15.73, 38.13], [4.25, 11.78, 37.45], [4.28, 8.55, 37.45], [5.34, 14.11, 36.68], [2.02, 10.16, 36.55], [2.58, 8.19, 36.31], [2.56, 12.14, 36.31], [3.1, 14.11, 36.08], [5.2, 10.17, 35.95], [0.86, 12.49, 35.18], [0.84, 15.73, 35.18], [3.61, 11.74, 34.51], [3.62, 8.65, 34.55], [2.47, 14.16, 33.75], [0.42, 10.18, 33.6], [5.27, 8.22, 33.4], [5.25, 12.14, 33.3], [4.68, 14.11, 32.99], [2.66, 10.18, 33.04], [1.58, 12.52, 32.29], [1.52, 15.69, 32.21], [4.28, 11.61, 31.47], [4.3, 8.62, 31.57], [5.3, 14.15, 30.54], [2.11, 10.1, 30.62], [2.53, 8.09, 30.71], [2.5, 12.17, 30.61], [3.04, 14.06, 30.23], [5.42, 9.99, 29.8], [0.82, 12.2, 29.4], [0.83, 0.29, 29.41]], "largest_force_eV_per_A": 0.021}, "notes_on_the_results": {"warnings": ["Alone, the slab of La₂Si₂O₇ has states deep in its gap, as a face that isn't fully reconstructed does. Its bare levels, the dipole and the work may therefore be far from a real surface's, and so may the line-up where the crystals hardly bond.", "In the slab of NdScO₃, the elements' potentials have shifted from the bulk's by amounts that differ by 0.31 eV, and their mean places its edges.", "The joined cell has rearranged, moving an atom of La in La₂Si₂O₇ by 1.6 Å, and another search could end elsewhere."]}, "run_times": ["structure search with the learned potential PET-MAD and D3 (272 atoms): 787 s on 16 vCPUs (Intel Xeon).", "r²SCAN+rVV10 potentials and edges of a bulk crystal in our DFT code, 2 runs (20 to 44 atoms): 8 to 11 s each on 16 vCPUs (AMD EPYC).", "HSE06 band edges of a bulk crystal in our DFT code (44 atoms): 19 s on 60 vCPUs (AMD EPYC).", "HSE06 band edges of a bulk crystal in our DFT code (20 atoms): 75 s on 60 vCPUs (AMD EPYC).", "r²SCAN+rVV10 relaxation of a slab in our DFT code, 3 runs (132 to 272 atoms): 165 to 1,764 s each on 16 vCPUs (AMD EPYC, Intel Xeon).", "r²SCAN+rVV10 single point of a slab in our DFT code, 3 runs (132 to 272 atoms): 65 to 1,069 s each on 16 vCPUs (AMD EPYC, Intel Xeon)."]}